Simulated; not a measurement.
{"formula": "Rb4PdSbCl12", "space_group": "P4/mmm", "property": "magnetic ordering temperature, exchange couplings and magnons", "method": {"name": "r²SCAN linear response, with a classical Monte Carlo", "program": "The DFT code and UppASD 6.0.2"}, "notes": ["These values belong to the calculated collinear order, which may well not be the real one, and another order would have others.", "The spins are turned slightly, with all the electrons free to relax, and the energy is mapped on E = −Σ J e·e over pairs of unit vectors, so a positive J favours parallel spins.", "The model leaves out anisotropy, which can hold a collinear order against a small gain.", "The Curie–Weiss temperature is much rougher than an ordering temperature, and can have the wrong sign where couplings compete.", "A coupling's neighbours are the number of such pairs that an atom of its first site has, on average.", "An element's sites are numbered as they come in the structure.", "The values leave out spin–orbit coupling.", "The remaining notes are on the crystal's structure and ground state.", "Without a U, r²SCAN+rVV10 can turn an insulating oxide or halide with moments into a metal.", "r²SCAN+rVV10 can give a metal moments that are too large, or that the real one lacks, and can choose the wrong order."], "caution": "Some of these results are doubtful; see the notes after them.", "structure": {"cell": {"a": 7.001, "c": 9.948}, "sites": [["Rb", "4i", 0, 0.5, 0.2405], ["Pd", "1a", 0, 0, 0], ["Sb", "1d", 0.5, 0.5, 0.5], ["Cl", "2g", 0, 0, 0.234], ["Cl", "2h", 0.5, 0.5, 0.2488], ["Cl", "4j", 0.2372, 0.2372, 0], ["Cl", "4k", 0.2488, 0.2488, 0.5]], "relaxed_in": "r²SCAN+rVV10", "starting_structure": "a guess, made by putting other elements into another crystal's structure, and relaxing or resizing it with learned potentials"}, "values": {"curie_temperature_K": null, "mean_field_temperature_K": null, "curie_weiss_temperature_K": 16, "model_keeps_the_order": false, "magnon_bandwidth_meV": null, "mean_spins_with_what_they_induce_μB": {"Sb": 0.29, "Cl4": 0.05}, "chief_couplings": [{"pair": "Sb–Cl4", "distance_Å": 2.49, "neighbours": 4, "J_meV": 4.7}, {"pair": "Sb–Cl4", "distance_Å": 5.53, "neighbours": 8, "J_meV": -0.08}, {"pair": "Cl4–Cl4", "distance_Å": 3.48, "neighbours": 2, "J_meV": 0.0}, {"pair": "Cl4–Cl4", "distance_Å": 3.52, "neighbours": 2, "J_meV": 0.62}, {"pair": "Cl4–Cl4", "distance_Å": 4.97, "neighbours": 1, "J_meV": 1.02}, {"pair": "Sb–Sb", "distance_Å": 7.0, "neighbours": 4, "J_meV": -0.53}, {"pair": "Sb–Sb", "distance_Å": 12.16, "neighbours": 8, "J_meV": 0.01}]}, "ground_state": {"method": "r²SCAN+rVV10", "program": "dft", "energy_above_hull_meV_per_atom": 0, "magnetic_order": "ferromagnetic"}, "notes_on_the_results": {"notes": ["No d or f shell in it has a moment of over 0.25 μB, so the model takes the atoms with the largest moments for its spins. Such moments needn't act as rigid spins, so its temperatures may be far off.", "An oxide or a halide without a gap is often a false metal, whose couplings can be far from the real crystal's.", "In this calculation it is a metal.", "All of one atom's couplings add up to: Sb +16.1, Cl4 +6.72 meV. The model fades them out between 12 and 24 Å, and each sum is of the faded ones, though the chief couplings are given whole.", "Cooled in UppASD, the model ends in another collinear order, 0.98 meV per spin below this order. That gain is 18.5% of the cooled state's energy. In that state the Sb–Cl4 pairs at 5.53 Å that are parallel in this order have a mean cosine of −1.00, and the Sb–Sb pairs at 7.00 Å that are parallel in this order have a mean cosine of −1.00.", "In a classical Monte Carlo (UppASD) the cooled state orders at 15 K, against 49 K in mean field. Since that state isn't the collinear order that was calculated, neither of its temperatures is given as a value. Couplings from small turns may not hold so far from the calculated order, so they suggest only that turning some spins would lower it. Moments this small change their size as they turn, which the model leaves out, so the temperatures may be wrong by a factor of two or more.", "The response is on a k-mesh of 245 points, with a smearing of 0.1 eV.", "A metal's distant couplings converge slowly. In our test on 142 metals of up to 16 atoms, by the force theorem, a k-mesh 1.5 times as fine, with the couplings faded out by 36 Å, changed the mean-field temperature by a median 1%. It changed those stiffnesses and magnon speeds that we would give as values by a median 3%, and one in ten by over 14%, and it reversed the order's stability against small turns in 9 of the metals.", "The remaining notes are on the crystal's structure and ground state.", "The ground state's Fermi level lies about 0.5 eV above a gap of about 1.2 eV, with 1 electron between them for every 18 atoms."]}, "run_times": {"this_property": ["r²SCAN single point (18 atoms, 36 k-points, spin-polarised, light settings): 21 s on 4 vCPUs (Intel Xeon).", "r²SCAN single point with exchange couplings (18 atoms, 245 k-points, spin-polarised): 7.4 min on 16 vCPUs (Intel Xeon).", "UppASD, classical Heisenberg Monte Carlo temperature scan with the model's ground state (5 spins and 1,500 couplings per cell, supercells of some thousands of spins): 5.9 min on 2 vCPUs (AMD EPYC).", "Together these used 2.2 vCPU-hours."]}}